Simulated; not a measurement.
{"material": "amorphous Si₅₇Al₂₃Mg₂₀ oxide", "family": "silicate, aluminate and oxynitride glasses", "design": {"Al": 23, "Mg": 20, "Sr": 0, "La": 0, "Y": 0, "Sc": 0, "Ta": 0, "Ti": 0, "nitrogen": 0}, "nominal_atomic_percent": {"Si": 21.23, "Al": 8.57, "Mg": 7.45, "O": 62.76}, "method": "One small cell of this glass, which a learned potential quenched from the melt. r²SCAN in the DFT code relaxed the atoms without spin, in a cell whose volume the potential had set, and HSE06 was run on the result. A gap lies between a cell's highest filled and lowest empty levels at Γ, so tail and defect states count. The formation energy is from the elements' crystals and O₂ and N₂ molecules, with no correction. The quench is many orders of magnitude faster than any real melt's, and the glass has no hydrogen or pores, so a deposited film may be denser or lighter. This composition may crystallise or unmix when it is really melted.", "check_against_measurements": "None of these values has been checked against measurements.", "atoms_in_the_cell": {"Al": 8, "Mg": 6, "O": 52, "Si": 17}, "shows_crystalline_order": false, "formation_energy_ev_per_atom": -2.964, "r2scan_gap_ev": 4.652, "hse06_gap_ev": 5.756, "relaxation": {"converged": true, "steps": 13, "energy_change_ev": -0.131, "largest_force_left_ev_per_angstrom": 0.027}, "structure_from_the_learned_potential": {"cubic_cell_side_angstrom": 10.347, "positions_angstrom": {"Al": [[9.888, 8.123, 4.86], [8.25, 3.469, 5.643], [5.579, 3.139, 4.661], [2.827, 6.133, 6.83], [5.989, 6.026, 7.272], [7.424, 5.845, 4.468], [1.19, 1.075, 1.449], [7.439, 7.695, 9.351]], "Mg": [[4.725, 5.81, 4.057], [0.95, 5.978, 9.441], [2.42, 4.627, 1.466], [9.084, 0.223, 2.54], [0.163, 3.624, 7.328], [4.33, 4.735, 9.189]], "O": [[2.775, 7.747, 2.692], [1.837, 2.538, 0.706], [1.221, 2.408, 8.363], [4.962, 3.868, 3.095], [6.44, 2.047, 8.889], [5.826, 8.152, 8.981], [3.636, 9.934, 5.514], [0.867, 5.833, 1.115], [1.849, 3.064, 4.034], [9.919, 8.093, 1.514], [3.386, 9.038, 8.686], [8.161, 7.532, 4.366], [7.438, 9.613, 2.576], [6.484, 2.816, 6.269], [1.372, 8.641, 4.749], [7.446, 6.707, 0.392], [6.27, 9.438, 4.989], [8.513, 3.189, 7.482], [9.857, 7.529, 6.481], [1.478, 9.559, 7.153], [4.512, 9.624, 3.086], [4.101, 4.059, 5.317], [6.221, 4.531, 8.277], [3.845, 2.526, 9.187], [8.66, 5.297, 5.821], [9.951, 5.429, 8.152], [5.184, 1.473, 4.414], [2.56, 5.413, 3.576], [7.637, 6.759, 7.792], [1.289, 0.86, 5.233], [0.946, 8.578, 9.675], [2.388, 10.22, 1.687], [5.054, 0.17, 9.885], [2.303, 4.549, 9.498], [10.127, 0.192, 0.77], [7.25, 3.98, 4.268], [6.919, 4.302, 1.261], [9.105, 9.713, 4.475], [4.296, 6.022, 7.728], [0.44, 6.844, 3.652], [4.314, 4.727, 0.794], [0.202, 1.501, 2.901], [3.144, 6.953, 5.294], [1.861, 7.02, 7.976], [9.848, 2.792, 5.243], [6.043, 6.095, 5.548], [1.795, 4.77, 6.18], [4.175, 8.417, 0.743], [6.404, 6.247, 2.939], [8.699, 8.853, 9.553], [8.853, 5.735, 2.379], [5.356, 2.283, 0.968]], "Si": [[7.574, 9.073, 4.068], [2.108, 7.146, 4.021], [10.202, 6.592, 2.096], [5.403, 3.798, 1.566], [9.084, 6.279, 7.096], [2.576, 4.262, 4.819], [4.914, 10.269, 4.503], [2.031, 9.866, 5.667], [2.215, 2.906, 9.473], [0.636, 2.038, 4.381], [1.9, 8.59, 8.353], [5.165, 1.738, 9.825], [3.451, 9.077, 2.028], [6.924, 3.134, 7.816], [7.349, 5.809, 1.68], [9.962, 9.036, 0.151], [4.654, 8.987, 9.657]]}}, "structure_relaxed_by_dft": {"cubic_cell_side_angstrom": 10.347, "positions_angstrom": {"Al": [[9.863, 8.146, 4.888], [8.219, 3.445, 5.676], [5.591, 3.112, 4.642], [2.789, 6.192, 6.904], [5.976, 5.973, 7.242], [7.424, 5.807, 4.469], [1.157, 1.1, 1.485], [7.474, 7.737, 9.344]], "Mg": [[4.742, 5.782, 3.993], [0.931, 5.902, 9.461], [2.477, 4.626, 1.512], [9.051, 0.22, 2.567], [0.088, 3.526, 7.408], [4.321, 4.727, 9.189]], "O": [[2.839, 7.757, 2.761], [1.864, 2.549, 0.748], [1.19, 2.361, 8.447], [4.972, 3.878, 3.088], [6.383, 1.952, 8.856], [5.9, 8.317, 9.046], [3.637, 9.929, 5.359], [0.923, 5.803, 1.131], [1.803, 3.136, 4.082], [10.027, 8.082, 1.446], [3.478, 9.012, 8.53], [8.179, 7.486, 4.373], [7.477, 9.499, 2.495], [6.508, 2.797, 6.241], [1.32, 8.692, 4.681], [7.414, 6.725, 0.365], [6.243, 9.346, 4.883], [8.476, 3.145, 7.529], [9.858, 7.484, 6.488], [1.52, 9.552, 7.09], [4.578, 9.674, 2.922], [4.119, 4.009, 5.336], [6.167, 4.467, 8.246], [3.835, 2.56, 9.214], [8.609, 5.261, 5.863], [9.929, 5.388, 8.17], [5.278, 1.435, 4.337], [2.632, 5.445, 3.638], [7.606, 6.741, 7.802], [1.336, 0.901, 5.227], [1.077, 8.878, 9.686], [2.302, 10.202, 1.754], [4.862, 0.205, 10.031], [2.307, 4.54, 9.492], [10.068, 0.236, 0.815], [7.28, 3.948, 4.252], [6.941, 4.32, 1.241], [9.052, 9.699, 4.457], [4.295, 6.061, 7.754], [0.45, 6.827, 3.65], [4.338, 4.75, 0.804], [0.163, 1.543, 2.94], [3.035, 7.042, 5.393], [1.813, 7.05, 8.094], [9.834, 2.763, 5.325], [6.011, 6.051, 5.519], [1.833, 4.789, 6.242], [4.019, 8.374, 0.664], [6.433, 6.245, 2.93], [8.824, 8.795, 9.507], [8.88, 5.769, 2.317], [5.392, 2.313, 0.974]], "Si": [[7.569, 9.002, 3.997], [2.095, 7.175, 4.059], [10.244, 6.601, 2.076], [5.433, 3.82, 1.561], [9.065, 6.246, 7.113], [2.604, 4.278, 4.889], [4.946, 10.244, 4.389], [2.05, 9.872, 5.605], [2.208, 2.905, 9.504], [0.622, 2.071, 4.413], [1.94, 8.649, 8.344], [5.126, 1.74, 9.85], [3.419, 9.081, 1.998], [6.881, 3.068, 7.81], [7.362, 5.832, 1.654], [10.031, 9.097, 0.14], [4.623, 9.016, 9.652]]}}, "run_times": ["a learned potential's quench at 7 K/ps in LAMMPS, 4 melts to a run, 4 runs (400 atoms): 3,357 to 4,149 s each on 4 vCPUs (AMD EPYC).", "a learned potential's quench of 6 small cells in LAMMPS (78 atoms): 298 s on 4 vCPUs (AMD EPYC).", "r²SCAN relaxation, 6 runs (78 to 83 atoms): 23 to 121 s each on 16 vCPUs (AMD EPYC, Intel Xeon).", "r²SCAN single point, 6 runs (78 to 83 atoms): 8 to 11 s each on 16 vCPUs (AMD EPYC, Intel Xeon).", "HSE06 single point, 6 runs (78 to 83 atoms): 14 to 24 s each on 16 vCPUs (AMD EPYC)."]}